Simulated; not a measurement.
{"formula": "NbS4", "space_group": "C2/c", "property": "orbital make-up of the electronic states", "method": {"name": "r²SCAN+rVV10, with Löwdin's projections of the states", "program": "our DFT code", "known_error": "In our tests on 61 crystals, our DFT code and VASP agreed within 0.05 eV on a centre and 1 point on a share nine times in ten, but another choice of orbitals often changes a share by 10 to 60% of itself, and typically moves a centre by 0.1 eV, or by 0.3 for an early metal's d and 0.7 for a metal's p."}, "notes": ["Our DFT code projects the states on free atoms' orbitals, made orthogonal by Löwdin's method, and our own script averages over energy, so counts and shares are approximate.", "A shell's centre is the mean energy of the middle 80% of its filled states, over all its element's atoms, and its marks are the means around their 10% and 90% points. Its count includes its share of the bonds, so a formally empty shell has one too.", "Energies are from the valence-band top, and states are counted down to −17 eV. A shell may have gaps between its marks, so its centre is a mean and needn't be a level. Weight in a distant band can pull a mark far out, and the centre too.", "The shares of the highest filled and the lowest empty state are means over any states that are degenerate with them. Those within 0.3 eV can differ, since a flatter band nearby can outweigh that state.", "The rest of the states lies in shells that aren't named, such as most elements' outer s, or in no orbital, as between the atoms. Most metals' empty p shells aren't projected on, so their neighbours' counts and shares take in part of that weight."], "caution": "The crystal's structure or ground state is in some doubt; see the notes after the results.", "structure": {"cell": {"a": 13.258, "b": 10.489, "c": 7.012, "beta": 112.76}, "sites": [["Nb", "8f", 0.133, 0.2516, 0.3828], ["S", "8f", 0.0114, 0.1539, 0.0191], ["S", "8f", 0.0301, 0.3488, 0.0362], ["S", "8f", 0.2264, 0.3098, 0.7564], ["S", "8f", 0.2474, 0.4407, 0.5559]], "relaxed_in": "r²SCAN+rVV10", "starting_structure": "a guess, made by putting other elements into another crystal's structure, and relaxing or resizing it with learned potentials"}, "values": {"filled_shells": {"Nb 4d": {"electrons_per_atom": 4.1, "centre_eV": null, "lower_mark_eV": null, "upper_mark_eV": -0.7}, "S 3p": {"electrons_per_atom": 4.2, "centre_eV": -4.25, "lower_mark_eV": -7.4, "upper_mark_eV": -1.8}}, "shares_within_0.3_eV_of_the_valence_band_top_percent": {"Nb 4d": 69, "S 3p": 28, "the rest": 3}, "shares_within_0.3_eV_of_the_conduction_band_bottom_percent": {"S 3p": 65, "Nb 4d": 25, "the rest": 10}, "shares_of_the_highest_filled_state_percent": {"Nb 4d": 71, "S 3p": 26, "the rest": 3}, "shares_of_the_lowest_empty_state_percent": {"S 3p": 82, "Nb 4d": 2, "the rest": 16}}, "ground_state": {"method": "r²SCAN+rVV10", "program": "our DFT code", "energy_above_hull_meV_per_atom": 16, "magnetic_order": "none"}, "notes_on_the_results": {"notes": ["Part of Nb 4d lies far down, among the s bands, which pull its lower mark down to −10.5 eV, and can pull its centre too, which comes out at −3.62 eV, so neither is given as a value.", "The remaining notes are on the crystal's structure and ground state.", "Learned potentials relaxed some other structures of this formula and put them higher, and DFT didn't calculate them, so one may still be lower.", "At its size, the gap in r²SCAN+rVV10 is typically 20 to 40% too narrow, by our tests, and can be under half the real one."]}, "run_times": {"this_property": ["Our DFT code, r²SCAN+rVV10 single point with density of states (20 atoms, 4×4×4 k-mesh, 441-point k-mesh for the density of states): 24 s on 16 vCPUs (AMD EPYC)."]}}